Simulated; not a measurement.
{"series": "Local modes of F_O–Si_La in hexagonal La₂O₃, by charge", "what_changes": "the charge", "about": "These values are gathered from the members' own records, and the series may have further members that aren't given here. A pair of members is compared in the methods that have both. The methods disagree on it if two put it in opposite orders, each by more than any stated margin, and it's otherwise too close to tell if one is within that margin. Signs are counted likewise. A percentage is null where the mean size is within the margin. Agreement between methods doesn't show that they're right.", "quantities": [{"quantity": "the harmonic wavenumber of the highest local vibrational mode of the defect's light atoms and their neighbours, in cm⁻¹", "methods_and_checks": ["Plane-wave PAW DFT in VASP, by finite displacements, in cells of 64 to 224 sites. Each method relaxes the defect itself, on one fixed lattice. A mode counts as local only outside the host's phonon bands, so a defect with none may still vibrate faster than one whose mode lies in a gap between them. Another method's value is for the mode that is highest in r²SCAN, though it may not be that method's own highest. It's r²SCAN's value times their ratio, which may be from a smaller cell or fewer k-points. A small v is a vacancy. For modes of heavier atoms, r²SCAN passed a check against 45 measured lines in semiconductors, with none in an oxide. It found no mode for one. Its harmonic values of the rest were 2.0% off on average and 9% at worst, and its changes between defects in one host were 8% off, with the right sign in 269 of the 270 that were over 3%. HSE06 was about 2% off, and PBEsol and RPBE 3 to 4% too low."], "members": [{"member": "0", "note": "In r²SCAN it lies 21% above the host's phonon bands. The light atom with the largest share is Si (28%), which is nearest to O at 1.73 Å and O at 1.73 Å.", "r²SCAN": 669.0, "HSE06": 682.0, "PBEsol": 630.0, "RPBE": 639.0}, {"member": "+2", "note": "In r²SCAN it lies 56% above the host's phonon bands. The light atom with the largest share is Si (47%), which is nearest to O at 1.65 Å and O at 1.65 Å.", "r²SCAN": 864.0, "HSE06": 877.0, "RPBE": 838.0}], "agreement": {"margin": 10.0, "all methods": {"on_each_member's_sign": {"agree": 2, "disagree": 0}, "on_each_pair's_order": {"agree": 1, "disagree": 0}}, "HSE06 against r²SCAN": {"on_each_member's_sign": {"agree": 2, "disagree": 0}, "on_each_pair's_order": {"agree": 1, "disagree": 0}, "mean_difference": 13.0, "mean_absolute_difference_as_percent_of_the_mean_size": 1.7, "mean_absolute_difference_in_changes_between_members_as_percent_of_their_mean_size": 0.0}, "RPBE against r²SCAN": {"on_each_member's_sign": {"agree": 2, "disagree": 0}, "on_each_pair's_order": {"agree": 1, "disagree": 0}, "mean_difference": -28.0, "mean_absolute_difference_as_percent_of_the_mean_size": 3.7, "mean_absolute_difference_in_changes_between_members_as_percent_of_their_mean_size": 2.1}}}]}